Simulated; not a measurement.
{"formula": "FrAgMgS2", "space_group": "Cmme", "property": "relaxed structure and formation energy", "method": {"name": "r²SCAN+rVV10", "program": "dft", "known_error": "On compounds with a large volume per atom in our tests, it missed measured formation enthalpies by 0.06 eV per atom and volumes by 1.7% on average."}, "notes": ["A learned potential took the relaxation's first steps, and DFT finished it. No distortion of lower symmetry was looked for, except any that an order of spins or orbitals brings, so the crystal may be unstable against one.", "The values with spin–orbit coupling rest on a further run, with no atom moved. All the others leave it out.", "The hull is built from a list of measured and predicted phases of these elements, in the same method. Most of those were relaxed by a learned potential and then loosely by DFT, which in a few left the potential's cell as it was.", "Our list of phases has no other structure of this formula, so none was compared.", "Nearly all the compounds of Fr from which the hull is built are copies of like elements' compounds, so a missing competing phase is likelier than usual.", "Francium has no stable isotope, so this crystal is radioactive.", "r²SCAN+rVV10 puts Cu's and Ag's filled d levels too high, so such a compound's gap is typically 0.6 to 1.1 eV too narrow, and can close."], "structure": {"cell": {"a": 6.197, "b": 14.22, "c": 6.232}, "sites": [["Fr", "4g", 0, 0.25, 0.2273], ["Ag", "4c", 0, 0, 0], ["Mg", "4b", 0.25, 0, 0.5], ["S", "8m", 0, 0.1023, 0.6997]], "relaxed_in": "r²SCAN+rVV10", "before_relaxation": {"source": "a guess, made by putting other elements into another crystal's structure, with its cell estimated from like compounds, by learned potentials and a fit to DFT's volumes", "space_group": "Cmme", "cell": {"a": 6.318, "b": 14.422, "c": 6.26}, "sites": [["Fr", "4g", 0, 0.25, 0.233], ["Ag", "4c", 0, 0, 0], ["Mg", "4b", 0.25, 0, 0.5], ["S", "8m", 0, 0.1027, 0.6996]]}}, "values": {"formation_energy_eV_per_atom": -1.181, "energy_above_hull_meV_per_atom": 0, "band_gap_eV": 2.7, "gap_is_direct": true, "least_direct_gap_eV": 2.7, "density_g_per_cm3": 5.07, "volume_Å3_per_atom": 27.46, "magnetic_order": "none", "formation_energy_with_spin_orbit_eV_per_atom": -1.181, "band_gap_with_spin_orbit_eV": 2.69, "least_direct_gap_with_spin_orbit_eV": 2.69, "dimensions_of_bonding": 3, "is_polar": false, "nearest_neighbours_Å": {"Ag–S": 2.37, "Mg–S": 2.46, "Fr–S": 3.62}, "neighbours": {"Fr": "8 S (2 at 3.62, 4 at 3.77 and 2 at 3.90 Å) and 2 Ag at 3.83 Å [FrS₈ cube]", "Ag": "2 S at 2.37 Å (180° apart) and 2 Ag at 3.10 Å", "Mg": "4 S at 2.46 Å [MgS₄ tetrahedron, angles 102 to 119°]", "S": "1 Ag at 2.37 Å, 2 Mg at 2.46 Å and 4 Fr (1 at 3.62, 2 at 3.77 and 1 at 3.90 Å)"}, "shortest_distances_of_other_pairs_Å": {"Mg–Mg": 3.1, "Ag–Mg": 3.48}, "lowest_mixture_of_other_formulas": [{"formula": "Fr2Mg3S4", "space_group": "Ibam", "share_of_atoms": 0.6, "formation_energy_eV_per_atom": -1.608, "structure_is_by_analogy": true}, {"formula": "FrAg3S2", "space_group": "C2/m", "share_of_atoms": 0.4, "formation_energy_eV_per_atom": -0.49, "structure_is_by_analogy": true}], "energy_above_that_mixture_meV_per_atom": -20}, "notes_on_the_results": {"notes": ["Through its 4 S, Mg shares edges with 2 Mg. That count leaves out Fr and Ag.", "The formation energy is relative to bcc Fr (a calculated form, as the solid has never been made), fcc Ag, hcp Mg and orthorhombic S₈.", "The relaxed crystal is itself among the listed phases, one built by analogy with a form of CsAgMgS₂.", "No moments survive from a start with parallel spins.", "The band gap is direct, at the zone-boundary point k = (0, 1, 0). The conduction bands are as low at Γ, to within 0.01 eV. Here k is in the reciprocal axes of the conventional cell."]}, "run_times": {"relaxation_and_ground_state": ["The learned potential PET-MAD, first guess at the structure, which DFT may not use (10 atoms): 11 s on 4 vCPUs (AMD EPYC).", "r²SCAN+rVV10 single point, 3 runs (10 atoms): from 19 s (36 k-points) to 61 s (36 k-points, spin-polarised) on 4 vCPUs (Intel Xeon), summing to 2.0 min.", "r²SCAN+rVV10 relaxation (10 atoms, 36 k-points, 5 steps): 88 s on 4 vCPUs (Intel Xeon).", "r²SCAN+rVV10 single point with band energies (10 atoms, 36 k-points, bands at 63 k-points): 8 s on 16 vCPUs (AMD EPYC).", "r²SCAN+rVV10 single point with band energies (10 atoms, 36 k-points, bands at 8 k-points): 14 s on 4 vCPUs (AMD EPYC).", "r²SCAN+rVV10+SOC single point with band energies (10 atoms, 36 k-points, bands at 11 k-points): 50 s on 16 vCPUs (Intel Xeon).", "Together these used 31 vCPU-minutes."]}}